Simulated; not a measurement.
{"property": "ideal shear strength", "host": "NaCl", "host_structure": "rock-salt", "load": "shear on (1 1 0) along [1 -1 0]", "series": ["Ideal strengths of rock-salt NaCl", "The ideal strength of rock-salt crystals in shear on (1 1 0) along [1 -1 0]"], "definition": "The crystal's (1 1 0) planes, whose normal is z, are sheared evenly towards [1 -1 0], which is x, with its atoms and the other five stresses relaxed. The ideal strength is the first peak of the true stress against the engineering strain, along a path that keeps the cell's periodicity and the symmetry that the load leaves. It is an upper bound for a crystal with no defects, and real ones usually fail far below it.", "method": "r²SCAN, PBEsol and RPBE each relaxed the crystal and followed its own path, in VASP 6.6.1 (a patched build), in a cell of 2 atoms with 512 k-points and Gaussian smearing of 0.07 eV. All values are from plane waves to 600 eV and the PAW datasets Na_pv and Cl_h. Stresses were corrected for the basis's Pulay stress. An optimiser of ours relaxed whatever the load's symmetry leaves free, until what was left should change the stress by about 1% or 0.02 GPa, though a point, even the peak, can be some 6% high where the crystal is about to give way. The highest point was then nudged, within that symmetry, and relaxed again more tightly. A fall of under 2% or 0.03 GPa isn't counted as a peak. The peak is the highest calculated point, so its strain can be off by half a step, and its stress can be about 2% low. HSE06 is a single point at r²SCAN's peak, on 125 k-points. Its stress is the slope of its energy along that path, with r²SCAN's change to the finer mesh added, so it only estimates its own peak. The runs had no spin. r²SCAN's path was tested near its highest stress, and further back if it was unstable there. The test took the phonons by finite displacements (Phonopy), at the 16 wavevectors of a supercell of 32 atoms with 15 k-points, and long waves in every direction from the elastic constants under that stress. It misses instabilities at other wavevectors, and any that has healed by that strain. Wavevectors are in the conventional cell's reciprocal vectors. A long wave's stiffness isn't given where a phonon at Γ is imaginary. Gaps are those on the k-mesh. There is no spin–orbit coupling, zero-point motion or temperature.", "known_errors": "On the cases calculated so far, the main method missed its check against published measurements, most of them taken from abstracts or at second hand: a crystal's lowest limit in shear differed from the stress at an indenter's first pop-in by 38% (1.9 GPa) at the median of 22 crystals, and was the higher in 12, and the order was right in 83% of the pairs whose measurements differ by over 30%. In a sample of cases, a finer k-mesh with less smearing moved most peaks by under 1%, but several metals' by up to 7%. Where a curve pauses, the mesh can also decide whether that pause counts as the first peak, and so change the value severalfold. Single points in a second code, our DFT code, on the same structures gave most peak stresses within 2%, and all over 1 GPa within 6%. Where PBEsol's peak was estimated in the same way as HSE06's, as a test, it missed that functional's own by 1% at the median, but by over 10% in a few cases.", "peak_stress_GPa": {"r2SCAN": 3.06, "PBEsol": 2.68, "RPBE": 1.49, "HSE06": 2.46}, "agreement": "The methods span 1.57 GPa, or 65% of their mean size.", "strain_at_the_peak_percent": {"r2SCAN": 21.0, "PBEsol": 21.0, "RPBE": 21.0}, "how_the_path_ends": {"r2SCAN, PBEsol and RPBE": "The stress passes through a smooth peak."}, "earlier_instability": "In r²SCAN the path becomes unstable at about 14.2% strain and 2.68 GPa, which is 87% of its highest stress, by a soft phonon at Γ. Beyond that the crystal would leave this path. It may fail there, or turn into a less symmetric form that carries more, which wasn't followed.", "peak_stress_over_modulus_under_this_load_r2SCAN": 0.128, "unstrained_crystal": {"space_group": "Fm-3m (225)", "conventional_cell_to_which_the_indices_refer": {"r2SCAN": {"a_ang": 5.597}, "PBEsol": {"a_ang": 5.61}, "RPBE": {"a_ang": 5.849}}, "modulus_under_this_load_from_the_elastic_constants_r2SCAN_GPa": 23.9, "the_same_from_a_parabola_through_the_path's_first_three_points_r2SCAN_GPa": 23.8, "structure_r2SCAN": {"cell_ang": [[-1.979, -2.799, 1.979], [1.979, -2.799, 1.979], [0.0, 0.0, 3.958]], "atoms_ang": ["Na 0.000 0.000 0.000", "Cl 0.000 -2.799 3.958"]}}, "path_r2SCAN": {"columns": ["strain_percent", "stress_GPa", "energy_meV_per_atom", "volume_change_percent", "strain_along_z_percent", "the_Na–Cl_bond_that_stretches_most_ang", "gap_eV"], "rows": ["0.0 | 0.0 | 0.0 | 0.0 | 0.0 | 2.799 | 6.02", "1.4 | 0.33 | 0.3 | 0.1 | 0.1 | 2.819 | 6.01", "3.5 | 0.83 | 2.0 | 0.3 | 0.3 | 2.853 | 5.99", "7.0 | 1.62 | 8.0 | 1.0 | 0.9 | 2.913 | 5.95", "10.5 | 2.21 | 17.2 | 2.1 | 1.8 | 2.982 | 5.88", "14.0 | 2.66 | 29.0 | 3.6 | 3.3 | 3.056 | 5.8", "14.9 | 2.76 | 32.2 | 4.1 | 3.6 | 3.075 | 5.78", "15.8 | 2.82 | 35.6 | 4.5 | 4.0 | 3.095 | 5.76", "16.6 | 2.88 | 39.0 | 5.0 | 4.4 | 3.115 | 5.74", "17.5 | 2.93 | 42.4 | 5.5 | 4.9 | 3.135 | 5.72", "18.4 | 2.98 | 46.0 | 6.0 | 5.3 | 3.155 | 5.69", "19.2 | 3.02 | 49.5 | 6.5 | 5.8 | 3.176 | 5.67", "20.1 | 3.04 | 53.1 | 6.9 | 6.3 | 3.196 | 5.65", "21.0 | 3.06 | 56.7 | 7.4 | 6.7 | 3.217 | 5.63", "22.4 | 3.06 | 62.7 | 8.3 | 7.5 | 3.252 | 5.6", "24.5 | 3.05 | 71.1 | 9.6 | 8.6 | 3.302 | 5.55", "28.0 | 2.93 | 85.4 | 11.8 | 10.7 | 3.387 | 5.47"]}, "tests_of_stability_r2SCAN": {"columns": ["strain_percent", "lowest_phonon", "stiffness_of_the_softest_long_wave_GPa"], "rows": ["14.0 | 0.46 THz at Γ | 8.1", "14.9 | 0.98i THz at Γ | –", "15.8 | 1.40i THz at Γ | –", "18.4 | 2.08i THz at Γ | –"]}, "path_PBEsol_strain_percent_and_stress_GPa": "0.0 0.0; 1.4 0.3; 3.5 0.74; 7.0 1.41; 10.5 1.96; 14.0 2.34; 17.5 2.58; 18.4 2.62; 19.2 2.64; 20.1 2.66; 21.0 2.68; 24.5 2.65; 28.0 2.54", "path_RPBE_strain_percent_and_stress_GPa": "0.0 0.0; 1.4 0.17; 3.5 0.43; 7.0 0.81; 10.5 1.12; 14.0 1.33; 14.9 1.38; 15.8 1.41; 16.6 1.44; 17.5 1.45; 18.4 1.47; 19.2 1.48; 20.1 1.49; 21.0 1.49; 24.5 1.46; 28.0 1.38", "at_the_highest_stress_r2SCAN": {"space_group": "C2/m (12)", "stresses_xx_yy_zz_yz_xz_xy_GPa_tension_positive": [0.0, -0.01, -0.01, 0.0, 3.06, 0.0], "bonds_in_the_cell_with_their_lengths_unstrained_and_here_ang": ["2 Na–Cl: 2.80 to 3.22", "2 Na–Cl: 2.80 to 2.77", "2 Na–Cl: 2.80 to 2.65"], "structure": {"cell_ang": [[-1.597, -2.772, 2.111], [2.428, -2.772, 2.111], [0.831, 0.0, 4.222]], "atoms_ang": ["Na 0.000 0.000 0.000", "Cl 0.831 -2.772 4.222"]}}, "gaps_there_on_HSE06's_mesh_eV": {"HSE06": 6.22, "r2SCAN": 5.63}, "run_times": ["r²SCAN relaxation of the crystal, in VASP (2 atoms): 82 s on 16 vCPUs (AMD EPYC).", "r²SCAN relaxations along the path, in VASP (2 atoms): 1,185 s on 16 vCPUs (AMD EPYC).", "HSE06 single point at the peak, in VASP (2 atoms): 86 s on 32 vCPUs (AMD EPYC).", "r²SCAN single point at the peak, in VASP (2 atoms): 26 s on 16 vCPUs (AMD EPYC).", "r²SCAN phonons and stiffness of the unstrained crystal, in VASP (32 atoms): 455 s on 32 vCPUs (Intel Xeon).", "r²SCAN phonons and stiffness of the strained crystal, in VASP, 4 runs (32 atoms): 664 to 846 s each on 32 vCPUs (AMD EPYC, Intel Xeon).", "PBEsol relaxation of the crystal, in VASP (2 atoms): 8 s on 16 vCPUs (AMD EPYC).", "PBEsol relaxations along the path, in VASP (2 atoms): 109 s on 16 vCPUs (AMD EPYC).", "RPBE relaxation of the crystal, in VASP (2 atoms): 15 s on 16 vCPUs (AMD EPYC).", "RPBE relaxations along the path, in VASP (2 atoms): 180 s on 16 vCPUs (Intel Xeon)."]}